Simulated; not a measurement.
{"formula": "FrClF3", "space_group": "I4/mmm", "property": "effective masses", "method": {"name": "r²SCAN without spin–orbit coupling or phonons, as the bare bands' conductivity masses, averaged over each edge's carriers at 300 K", "program": "The DFT code and BoltzTraP2 26.3.1"}, "notes": ["A carrier's mass is the harmonic mean over directions.", "The distance to the next band is the least at one k-point, among the states within 0.1 eV of the edge.", "Spin–orbit coupling on its heavy atoms can change the masses markedly.", "Values are capped at 50 mₑ. A heavier mass is only rough, and the interpolation's noise can make it far too light.", "Coordinates of k are in the reciprocal axes of the conventional cell.", "The remaining notes are on the crystal's structure and ground state.", "Nearly all the compounds of Fr from which the hull is built are copies of like elements' compounds, so a missing competing phase is likelier than usual.", "The gap of a halide in r²SCAN is typically 25 to 35% too narrow, by our tests."], "caution": "Some of these results are doubtful; see the notes after them.", "structure": {"cell": {"a": 6.724, "c": 9.473}, "sites": [["Fr", "4d", 0, 0.5, 0.25], ["Cl", "2a", 0, 0, 0], ["Cl", "2b", 0, 0, 0.5], ["F", "4e", 0, 0, 0.1978], ["F", "8h", 0.3086, 0.3086, 0]], "relaxed_in": "r²SCAN", "starting_structure": "a guess, made by putting other elements into another crystal's structure, with its cell estimated from like compounds, by learned potentials and a fit to DFT's volumes"}, "values": {"electron_mass_mₑ": 4.2, "electron_masses_by_direction_mₑ": {"in the ab plane": 2.9, "along c": 32}, "electron_density_of_states_mass_mₑ": 15, "effective_density_of_conduction_states_at_300_K_per_cm3": 1.5e+21, "conduction_bottom_at": "near k = (0.27, 0.25, 0.01)", "distance_to_the_next_conduction_band_eV": 0.03, "hole_mass_mₑ": 4.1, "hole_masses_by_direction_mₑ": {"in the ab plane": 2.7, "along c": "over 50"}, "hole_density_of_states_mass_mₑ": 13, "effective_density_of_valence_states_at_300_K_per_cm3": 1.1e+21, "valence_top_at": "zone-boundary point k = (0.5, 0, 0.5)", "distance_to_the_next_valence_band_eV": 0.05}, "ground_state": {"method": "r²SCAN", "program": "dft", "energy_above_hull_meV_per_atom": 4, "magnetic_order": "none"}, "notes_on_the_results": {"notes": ["Holes, whose edge lies at the zone-boundary point k = (0.5, 0, 0.5): 2.74 mₑ in the ab plane and 610 along c, with a harmonic mean of 4.10. Their density-of-states mass, with all bands and valleys, is 12.8 mₑ. At the edge's own wavevector, the next band lies 0.10 eV lower. Among the states within 0.1 eV of the edge, that vertical distance falls to about 0.05 eV."], "on_the_method": {"known_error": "We have no test on bands as narrow as its electrons' and holes', whose masses depend strongly on the functional, and whose real carriers often hop as small polarons."}}, "run_times": {"this_property": ["r²SCAN single point with band energies, 2 runs (10 atoms, 75 k-points): 15 s (bands at 2 k-points) and 17 s (bands at 30 k-points) on 4 vCPUs (Intel Xeon).", "r²SCAN single point with band energies, 4 runs (10 atoms, 75 k-points): from 16 s (bands at 258 k-points) to 26 s (bands at 320 k-points) on 16 vCPUs (Intel Xeon), summing to 87 s.", "BoltzTraP2, band interpolation and Boltzmann transport (10 atoms, 4 bands, 421 irreducible k-points): 5 s on 4 vCPUs (AMD EPYC).", "Together these used 26 vCPU-minutes."]}}